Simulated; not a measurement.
{"subject": "Diffusion of N along the Σ13 (431)[-111] symmetric tilt boundary of Mo (bcc)", "series": ["Solutes and the host's own atoms diffusing along the Σ13 (431)[-111] symmetric tilt boundary of Mo (bcc), in which the moving element changes", "Diffusion of N along grain boundaries of Mo (bcc), in which the boundary changes", "Diffusion of N along the Σ13 (431)[-111] symmetric tilt boundary of metals, in which the host changes"], "method": "Plane-wave PAW r²SCAN, at a cutoff of 510 eV, with no spin–orbit coupling, zero-point energy, tunnelling or entropy. The periodic cell has 160 sites and one defect, 10.3 Å from its images. Its size is fixed, as are the atoms at its second boundary, 12.6 Å away. The perfect crystal's cell has 128 sites, and meshes that are about as dense. A learned potential proposed the defect's forms and the hops between them, some of several atoms at once, within about 4.5 Å of the boundary. An optimiser of ours then relaxed on r²SCAN's forces the forms that might be lowest, and the forms and saddles of the lowest routes, aiming at 0.03 eV/Å, on 4 k-points and with a Gaussian smearing of 0.25 eV. Those runs had no spin. Hops in which atoms pass from site to site in a ring round the cell were left out. Each relaxed hop was traced from end to end, in steps that move no atom by more than about 1 Å, so a short one may have no points but its ends and its top. No frequencies were calculated. Each energy is a single point on 24 k-points, with a search for lower electronic states, extrapolated from a smearing of 0.15 eV. There the program solves a few k-points and interpolates to the rest, and the search's trials take a coarser mesh. The other methods are such single points on r²SCAN's deciding structures, on 24 k-points, scaled to their own volume of Mo: PBEsol (480 eV, lengths × 0.9932) and RPBE (480 eV, lengths × 1.008). Lengths, charges and moments are r²SCAN's. A route is a chain of hops that carries N on without end, at least partly along the named direction, and its migration barrier is its highest point over that defect's lowest form. Each activation energy counts from the lowest state in its own cell, so where the boundary binds the mover it can have a higher one than the crystal and still carry more. An activation energy adds the cost of forming that defect from the lowest state of N in the same cell, with the host's atoms taken from or given to the perfect crystal. N was made to travel only as an interstitial.", "known_errors": "In random cases without a gap, a second search, twice as hard and on another potential, changed the easiest direction's value by 0.03 eV on average (2% of the mean value), and by over 0.1 eV in 4 of 32, and the other direction's by 0.02 eV on average (1% of the mean value), and by over 0.1 eV in 3 of 32. In tests, mostly of metals' grain boundaries, a new search in a cell of about twice the area changed the easiest direction's value by 0.15 eV on average (8% of the mean value), and by over 0.1 eV in 7 of 12, and the other direction's by 0.13 eV on average (6% of the mean value), and by over 0.1 eV in 3 of 11. One ordered boundary or interface at 0 K isn't a real one, which is more disordered and has many routes.", "lab_check": "This sort missed its lab check, of activation energies in metals. Differences between guests in one metal were off by 0.41 eV, or 148% of their measured size. Differences between metals' self-diffusion were off by 0.50 eV, or 54% of their measured size. Most guests' measurements are of the triple product, which includes segregation, and were compared with the route's top over the guest in the perfect crystal. The median of three of our higher-energy boundaries stood for a polycrystal. Each was taken in its easiest direction, though a real polycrystal needs the harder ones too.", "clean_boundary": {"method": "r²SCAN", "crystal": "bcc", "sigma": 13, "disorientation_deg": 27.8, "energy_J_m2": 1.931, "excess_volume_A": 0.25, "work_of_separation_J_m2": 4.53, "roomiest_hole_radius_A": 2.06, "roomiest_hole_radius_in_the_bulk_A": 1.76, "repeat_in_coincidence_cells": 1, "found_by": "A search of 2,399 trials on interatomic potentials, ranked by the learned PET-MAD, varied the grains' slide, the boundary's number of atoms and its repeat, at the crystal's composition. r²SCAN relaxed the lowest candidates, and this is the lowest of those that ended soundly, or the simplest that ties with it."}, "in_the_perfect_crystal": [{"defect": "N on a site", "searched": {"PET-MAD": {"starts": 5, "forms": 1}, "r²SCAN": {"forms": 1}}, "forms": [{"form": "A", "N": {"neighbours_A": {"Mo": [2.03, 2.12, 2.12, 2.12, 2.12]}, "next_atom_beyond_those_A": 3.45, "Voronoi_volume_A3": 12.8, "from_the_nearest_Mo_site_A": 1.37, "Bader_charge_e": -1.41}, "over_the_lowest_form_eV": {"r²SCAN": 0.0}}], "lowest_form_over_the_lowest_state_of_N_here_eV": {"r²SCAN": 1.05, "PBEsol": 0.96, "RPBE": 0.87}}, {"defect": "N as an interstitial", "searched": {"PET-MAD": {"starts": 18, "forms": 1, "paths": 10}, "r²SCAN": {"forms": 1, "paths": 1}}, "forms": [{"form": "A", "N": {"neighbours_A": {"Mo": [1.93, 1.93, 2.19, 2.19, 2.19, 2.19]}, "next_atom_beyond_those_A": 3.54, "Voronoi_volume_A3": 9.2, "Bader_charge_e": -1.54}, "over_the_lowest_form_eV": {"r²SCAN": 0.0}}], "lowest_form_over_the_lowest_state_of_N_here_eV": {"r²SCAN": 0.0, "PBEsol": 0.0, "RPBE": 0.0}, "main_hops": [{"hop": 1, "between_forms": ["A", "A"], "atoms_that_move_A": [["N", 1.57]], "N_at_the_top": {"neighbours_A": {"Mo": [1.95, 1.95, 1.95, 1.95]}, "next_atom_beyond_those_A": 2.87, "Voronoi_volume_A3": 10.0, "Bader_charge_e": -1.44}, "top_over_its_two_ends_eV": {"r²SCAN": [0.79, 0.79]}, "top_over_the_lowest_form_eV": {"r²SCAN": 0.79}}], "lowest_route_in_any_direction": {"hops_in_a_repeat": 2, "repeat_A": 3.15, "highest_hop": 1, "migration_barrier_eV": {"r²SCAN": 0.79, "PBEsol": 0.79, "RPBE": 0.68}}}], "at_the_boundary": [{"defect": "N on a site", "searched": {"PET-MAD": {"starts": 23, "forms": 8}, "r²SCAN": {"forms": 2}}, "forms": [{"form": "A", "N": {"height_A": 0.67, "neighbours_A": {"Mo": [2.06, 2.06, 2.07, 2.12, 2.16]}, "next_atom_beyond_those_A": 3.39, "Voronoi_volume_A3": 12.0, "from_the_nearest_Mo_site_A": 1.44, "Bader_charge_e": -1.46}, "over_the_lowest_form_eV": {"r²SCAN": 0.0}}], "lowest_form_over_the_lowest_state_of_N_here_eV": {"r²SCAN": 0.7, "PBEsol": 0.68, "RPBE": 0.61}}, {"defect": "N as an interstitial", "searched": {"PET-MAD": {"starts": 107, "forms": 23, "paths": 191}, "r²SCAN": {"forms": 6, "paths": 7, "further_tops_looked_at": 1}}, "forms": [{"form": "A", "N": {"height_A": 0.78, "neighbours_A": {"Mo": [2.09, 2.1, 2.11, 2.18, 2.21, 2.27]}, "next_atom_beyond_those_A": 3.06, "Voronoi_volume_A3": 10.4, "Bader_charge_e": -1.52}, "over_the_lowest_form_eV": {"r²SCAN": 0.0}}, {"form": "B", "N": {"height_A": 1.28, "neighbours_A": {"Mo": [2.04, 2.08, 2.13, 2.14, 2.15, 2.22]}, "next_atom_beyond_those_A": 3.26, "Voronoi_volume_A3": 9.8, "Bader_charge_e": -1.53}, "over_the_lowest_form_eV": {"r²SCAN": 0.01}}, {"form": "C", "N": {"height_A": 0.75, "neighbours_A": {"Mo": [2.04, 2.05, 2.06, 2.07, 2.09]}, "next_atom_beyond_those_A": 3.09, "Voronoi_volume_A3": 11.1, "Bader_charge_e": -1.45}, "over_the_lowest_form_eV": {"r²SCAN": 0.07}}, {"form": "D", "N": {"height_A": 1.8, "neighbours_A": {"Mo": [2.02, 2.05, 2.14, 2.17, 2.18, 2.22]}, "next_atom_beyond_those_A": 3.42, "Voronoi_volume_A3": 10.1, "Bader_charge_e": -1.52}, "over_the_lowest_form_eV": {"r²SCAN": 0.17}}, {"form": "E", "N": {"height_A": 0.82, "neighbours_A": {"Mo": [1.98, 1.99, 2.1, 2.1, 2.12]}, "next_atom_beyond_those_A": 2.75, "Voronoi_volume_A3": 10.5, "Bader_charge_e": -1.49}, "over_the_lowest_form_eV": {"r²SCAN": 0.43}}, {"form": "F", "N": {"height_A": 2.09, "neighbours_A": {"Mo": [1.99, 2.01, 2.17, 2.18, 2.19, 2.26]}, "next_atom_beyond_those_A": 3.3, "Voronoi_volume_A3": 9.8, "Bader_charge_e": -1.52}, "over_the_lowest_form_eV": {"r²SCAN": 0.55}}], "lowest_form_over_the_lowest_state_of_N_here_eV": {"r²SCAN": 0.0, "PBEsol": 0.0, "RPBE": 0.0}, "main_hops": [{"hop": 1, "between_forms": ["A", "C"], "atoms_that_move_A": [["N", 1.61]], "N_at_the_top": {"height_A": 0.56, "neighbours_A": {"Mo": [1.99, 2.04, 2.1, 2.11]}, "next_atom_beyond_those_A": 2.58, "Voronoi_volume_A3": 11.4, "Bader_charge_e": -1.42}, "top_over_its_two_ends_eV": {"r²SCAN": [0.43, 0.36]}, "top_over_the_lowest_form_eV": {"r²SCAN": 0.43}}, {"hop": 2, "between_forms": ["C", "A"], "atoms_that_move_A": [["N", 1.78]], "N_at_the_top": {"height_A": 0.3, "neighbours_A": {"Mo": [1.98, 2.0, 2.22, 2.23]}, "next_atom_beyond_those_A": 2.57, "Voronoi_volume_A3": 11.4, "Bader_charge_e": -1.42}, "top_over_its_two_ends_eV": {"r²SCAN": [0.83, 0.9]}, "top_over_the_lowest_form_eV": {"r²SCAN": 0.9}}, {"hop": 3, "between_forms": ["C", "E"], "atoms_that_move_A": [["N", 2.03]], "N_at_the_top": {"height_A": 0.29, "neighbours_A": {"Mo": [1.97, 2.0, 2.21, 2.24]}, "next_atom_beyond_those_A": 2.57, "Voronoi_volume_A3": 11.4, "Bader_charge_e": -1.42}, "top_over_its_two_ends_eV": {"r²SCAN": [0.83, 0.47]}, "top_over_the_lowest_form_eV": {"r²SCAN": 0.9}}, {"hop": 4, "between_forms": ["F", "D"], "atoms_that_move_A": [["N", 1.6], ["Mo", 0.82]], "N_at_the_top": {"height_A": 1.68, "neighbours_A": {"Mo": [1.97, 2.02, 2.02, 2.2]}, "next_atom_beyond_those_A": 2.75, "Voronoi_volume_A3": 11.4, "Bader_charge_e": -1.39}, "top_over_its_two_ends_eV": {"r²SCAN": [0.41, 0.79]}, "top_over_the_lowest_form_eV": {"r²SCAN": 0.96}}, {"hop": 5, "between_forms": ["D", "E"], "atoms_that_move_A": [["N", 1.5], ["Mo", 0.83]], "N_at_the_top": {"height_A": 1.24, "neighbours_A": {"Mo": [1.99, 2.01, 2.01, 2.01]}, "next_atom_beyond_those_A": 2.68, "Voronoi_volume_A3": 11.0, "Bader_charge_e": -1.44}, "top_over_its_two_ends_eV": {"r²SCAN": [0.93, 0.67]}, "top_over_the_lowest_form_eV": {"r²SCAN": 1.09}}, {"hop": 6, "between_forms": ["C", "B"], "atoms_that_move_A": [["N", 2.53]], "N_at_the_top": {"height_A": 0.51, "neighbours_A": {"Mo": [1.93, 1.94, 2.04, 2.07]}, "next_atom_beyond_those_A": 2.51, "Voronoi_volume_A3": 10.7, "Bader_charge_e": -1.48}, "top_over_its_two_ends_eV": {"r²SCAN": [1.19, 1.24]}, "top_over_the_lowest_form_eV": {"r²SCAN": 1.25}}], "lowest_route_along_[-111]": {"hops_in_a_repeat": 2, "repeat_A": {"[-111]": 2.73, "[2-57]": 0.0}, "highest_hop": 2, "migration_barrier_eV": {"r²SCAN": 0.9, "PBEsol": 0.92, "RPBE": 0.84}}, "lowest_route_along_[2-57]": {"hops_in_a_repeat": 10, "repeat_A": {"[-111]": 4.55, "[2-57]": 9.28}, "highest_hop": 6, "migration_barrier_eV": {"r²SCAN": 1.25, "PBEsol": 1.36, "RPBE": 1.13}}}], "result": {"in the perfect crystal": {"carried_in_r²SCAN_by": "N as an interstitial", "activation_energy_eV": {"r²SCAN": 0.79, "PBEsol": 0.79, "RPBE": 0.68}}, "along [-111]": {"carried_in_r²SCAN_by": "N as an interstitial", "activation_energy_eV": {"r²SCAN": 0.9, "PBEsol": 0.92, "RPBE": 0.84}}, "along [2-57]": {"carried_in_r²SCAN_by": "N as an interstitial", "activation_energy_eV": {"r²SCAN": 1.25, "PBEsol": 1.36, "RPBE": 1.13}}, "segregation_energy_eV_negative_if_bound": {"r²SCAN": -1.66, "PBEsol": -1.66, "RPBE": -1.52}, "easiest_top_over_the_lowest_state_in_the_perfect_crystal_eV": {"r²SCAN": -0.76, "PBEsol": -0.74, "RPBE": -0.69}, "easiest_direction_less_the_perfect_crystal_eV": {"r²SCAN": 0.11, "PBEsol": 0.13, "RPBE": 0.15}, "agreement": "The methods agree on the sign. In r²SCAN, PBEsol and RPBE the activation energy is higher along the boundary. They span 0.04 eV, or 27% of the largest.", "with_the_segregation_energy_counted": {"about": "That difference plus the segregation energy is the change in the activation energy of the flux of N, while it's dilute and in equilibrium with the perfect crystal. A strongly bound one soon fills its sites, and then gains less.", "easiest_direction_less_the_perfect_crystal_eV": {"r²SCAN": -1.55, "PBEsol": -1.53, "RPBE": -1.37}, "agreement": "The methods agree on the sign. In r²SCAN, PBEsol and RPBE that flux has a lower activation energy along the boundary. They span 0.18 eV, or 12% of the largest."}, "log10_rates": {"about": "The common logarithm of (kT/h) exp(−E/kT), per second, with that activation energy as E. The prefactor is assumed, and entropies and correlation are left out, so it may be off by a few powers of ten.", "at_100_C": {"easiest direction": {"r²SCAN": 0.7, "PBEsol": 0.5, "RPBE": 1.5, "spread": 1.0}, "perfect crystal": {"r²SCAN": 2.2, "PBEsol": 2.2, "RPBE": 3.7, "spread": 1.5}}, "at_400_C": {"easiest direction": {"r²SCAN": 6.4, "PBEsol": 6.3, "RPBE": 6.9, "spread": 0.6}, "perfect crystal": {"r²SCAN": 7.2, "PBEsol": 7.2, "RPBE": 8.1, "spread": 0.9}}}}, "structures": {"of": "N as an interstitial, at the boundary, relaxed in r²SCAN", "cell_A": [[10.9146, 0.0, 0.0], [-4.5478, 9.2756, 0.0], [0.0, 0.0, 25.2111]], "boundary_at_z_A": 12.61, "symbols": "Mo Mo Mo Mo Mo Mo Mo Mo Mo Mo Mo Mo Mo Mo Mo Mo Mo Mo Mo Mo Mo Mo Mo Mo Mo Mo Mo Mo Mo Mo Mo Mo Mo Mo Mo Mo Mo Mo Mo Mo Mo Mo Mo Mo Mo Mo Mo Mo Mo Mo Mo Mo Mo Mo Mo Mo Mo Mo Mo Mo Mo Mo Mo Mo Mo Mo Mo Mo Mo Mo Mo Mo Mo Mo Mo Mo Mo Mo Mo Mo Mo Mo Mo Mo Mo Mo Mo Mo Mo Mo Mo Mo Mo Mo Mo Mo Mo Mo Mo Mo Mo Mo Mo Mo Mo Mo Mo Mo Mo Mo Mo Mo Mo Mo Mo Mo Mo Mo Mo Mo Mo Mo Mo Mo Mo Mo Mo Mo Mo Mo Mo Mo Mo Mo Mo Mo Mo Mo Mo Mo Mo Mo Mo Mo Mo Mo Mo Mo Mo Mo Mo Mo Mo Mo Mo Mo Mo Mo Mo Mo N", "lowest_form_A": [[1.45, 1.66, 0.62], [0.68, 4.21, 0.9], [2.59, 6.84, 1.72], [2.14, 2.2, 23.5], [1.14, 8.85, 24.31], [1.9, 6.3, 24.59], [4.18, 1.66, 0.62], [3.41, 4.21, 0.9], [5.32, 6.84, 1.72], [4.87, 2.2, 23.5], [3.86, 8.85, 24.31], [4.63, 6.3, 24.59], [6.9, 1.66, 0.62], [6.14, 4.21, 0.9], [8.05, 6.84, 1.72], [7.6, 2.2, 23.5], [6.59, 8.85, 24.31], [7.36, 6.3, 24.59], [9.63, 1.66, 0.62], [8.87, 4.21, 0.9], [10.78, 6.84, 1.72], [10.32, 2.2, 23.5], [9.32, 8.85, 24.31], [10.09, 6.3, 24.59], [1.57, 9.24, 2.33], [2.47, 2.52, 2.94], [1.61, 4.98, 3.46], [3.41, 7.48, 4.16], [1.59, 0.71, 4.77], [0.67, 3.21, 5.38], [2.52, 5.7, 5.97], [1.58, 8.2, 6.64], [2.52, 1.42, 7.22], [1.59, 3.92, 7.84], [0.69, 6.41, 8.46], [2.49, 8.92, 9.15], [0.71, 2.11, 9.66], [2.53, 4.67, 10.37], [1.45, 7.1, 10.9], [2.49, 0.41, 11.71], [1.64, 2.9, 12.0], [2.16, 7.62, 13.23], [2.89, 5.08, 13.5], [1.01, 2.44, 14.35], [2.05, 0.03, 14.95], [1.14, 6.76, 15.56], [2.0, 4.29, 16.08], [0.2, 1.79, 16.79], [2.03, 8.57, 17.39], [2.95, 6.06, 17.99], [1.11, 3.57, 18.58], [2.04, 1.06, 19.25], [1.1, 7.85, 19.84], [2.03, 5.35, 20.44], [2.94, 2.84, 21.05], [1.15, 0.34, 21.76], [2.91, 7.16, 22.27], [1.11, 4.61, 22.88], [4.3, 9.24, 2.33], [5.2, 2.52, 2.94], [4.34, 4.97, 3.45], [6.14, 7.48, 4.16], [4.32, 0.71, 4.77], [3.39, 3.21, 5.37], [5.24, 5.7, 5.97], [4.31, 8.2, 6.63], [5.25, 1.42, 7.23], [4.32, 3.92, 7.84], [3.41, 6.42, 8.45], [5.21, 8.93, 9.15], [3.44, 2.11, 9.67], [5.36, 4.63, 10.17], [4.22, 7.05, 10.92], [5.21, 0.4, 11.71], [4.41, 2.98, 12.0], [4.92, 7.67, 13.25], [5.68, 5.07, 13.5], [3.74, 2.42, 14.34], [4.77, 0.02, 14.94], [3.88, 6.75, 15.55], [4.72, 4.3, 16.05], [2.93, 1.79, 16.78], [4.76, 8.57, 17.39], [5.68, 6.06, 17.98], [3.84, 3.58, 18.58], [4.77, 1.06, 19.25], [3.83, 7.85, 19.84], [4.76, 5.35, 20.44], [5.67, 2.84, 21.05], [3.88, 0.34, 21.76], [5.64, 7.16, 22.27], [3.84, 4.61, 22.88], [7.02, 9.24, 2.33], [7.92, 2.52, 2.94], [7.07, 4.97, 3.45], [8.87, 7.48, 4.16], [7.04, 0.7, 4.77], [6.12, 3.21, 5.37], [7.98, 5.7, 5.96], [7.04, 8.21, 6.63], [7.98, 1.41, 7.23], [7.08, 3.91, 7.8], [6.15, 6.44, 8.42], [7.94, 8.93, 9.14], [6.16, 2.1, 9.67], [7.99, 4.66, 10.27], [6.97, 7.08, 10.87], [7.93, 0.41, 11.7], [7.19, 2.95, 11.98], [7.63, 7.61, 13.22], [8.37, 5.06, 13.5], [6.46, 2.43, 14.32], [7.5, 0.04, 14.95], [6.6, 6.75, 15.55], [7.45, 4.3, 16.06], [5.66, 1.79, 16.77], [7.49, 8.56, 17.39], [8.41, 6.06, 17.99], [6.56, 3.58, 18.57], [7.5, 1.06, 19.25], [6.56, 7.85, 19.84], [7.48, 5.35, 20.44], [8.4, 2.84, 21.05], [6.6, 0.34, 21.76], [8.37, 7.16, 22.27], [6.56, 4.61, 22.88], [9.75, 9.24, 2.33], [10.66, 2.52, 2.94], [9.8, 4.97, 3.45], [11.59, 7.48, 4.16], [9.77, 0.71, 4.77], [8.86, 3.21, 5.37], [10.7, 5.7, 5.97], [9.77, 8.21, 6.64], [10.7, 1.42, 7.23], [9.79, 3.92, 7.83], [8.88, 6.42, 8.43], [10.66, 8.93, 9.14], [8.9, 2.11, 9.65], [10.71, 4.66, 10.29], [9.67, 7.06, 10.89], [10.65, 0.4, 11.68], [9.9, 2.94, 12.0], [10.35, 7.6, 13.23], [11.12, 5.06, 13.5], [9.19, 2.44, 14.33], [10.24, 0.04, 14.94], [9.33, 6.75, 15.55], [10.18, 4.3, 16.07], [8.39, 1.79, 16.77], [10.22, 8.56, 17.39], [11.14, 6.06, 17.99], [9.29, 3.58, 18.58], [10.23, 1.06, 19.25], [9.29, 7.85, 19.84], [10.21, 5.34, 20.44], [11.13, 2.84, 21.06], [9.33, 0.34, 21.76], [11.1, 7.16, 22.27], [9.29, 4.61, 22.88], [4.16, 5.07, 11.82]], "top_of_the_easiest_route_A": [[1.45, 1.66, 0.62], [0.68, 4.21, 0.9], [2.59, 6.84, 1.72], [2.14, 2.2, 23.5], [1.14, 8.85, 24.31], [1.9, 6.3, 24.59], [4.18, 1.66, 0.62], [3.41, 4.21, 0.9], [5.32, 6.84, 1.72], [4.87, 2.2, 23.5], [3.86, 8.85, 24.31], [4.63, 6.3, 24.59], [6.9, 1.66, 0.62], [6.14, 4.21, 0.9], [8.05, 6.84, 1.72], [7.6, 2.2, 23.5], [6.59, 8.85, 24.31], [7.36, 6.3, 24.59], [9.63, 1.66, 0.62], [8.87, 4.21, 0.9], [10.78, 6.84, 1.72], [10.32, 2.2, 23.5], [9.32, 8.85, 24.31], [10.09, 6.3, 24.59], [1.57, 9.25, 2.32], [2.47, 2.53, 2.94], [1.61, 4.99, 3.45], [3.41, 7.5, 4.15], [1.59, 0.73, 4.77], [0.67, 3.23, 5.38], [2.52, 5.72, 5.96], [1.58, 8.24, 6.62], [2.52, 1.45, 7.23], [1.6, 3.96, 7.84], [0.68, 6.46, 8.41], [2.51, 9.01, 9.09], [0.72, 2.14, 9.67], [2.58, 4.67, 10.24], [1.52, 7.18, 10.78], [2.5, 0.47, 11.75], [1.75, 2.97, 11.99], [2.22, 7.6, 13.23], [2.9, 5.02, 13.56], [1.02, 2.36, 14.33], [2.06, -0.04, 14.92], [1.13, 6.72, 15.59], [1.99, 4.24, 16.08], [0.2, 1.74, 16.78], [2.02, 8.53, 17.4], [2.95, 6.03, 17.99], [1.11, 3.54, 18.59], [2.04, 1.03, 19.25], [1.1, 7.83, 19.84], [2.03, 5.32, 20.45], [2.95, 2.82, 21.06], [1.15, 0.32, 21.76], [2.91, 7.14, 22.27], [1.11, 4.6, 22.89], [4.3, 9.25, 2.33], [5.2, 2.53, 2.94], [4.34, 4.99, 3.45], [6.14, 7.49, 4.15], [4.32, 0.73, 4.77], [3.39, 3.24, 5.37], [5.25, 5.72, 5.96], [4.32, 8.24, 6.62], [5.25, 1.46, 7.22], [4.34, 3.95, 7.82], [3.42, 6.47, 8.42], [5.22, 8.97, 9.14], [3.45, 2.14, 9.66], [5.27, 4.7, 10.27], [4.23, 7.11, 10.85], [5.23, 0.46, 11.71], [4.47, 3.0, 11.99], [4.9, 7.57, 13.22], [5.62, 5.02, 13.54], [3.75, 2.38, 14.32], [4.78, -0.04, 14.89], [3.86, 6.72, 15.56], [4.72, 4.26, 16.07], [2.94, 1.74, 16.76], [4.76, 8.53, 17.4], [5.68, 6.03, 17.99], [3.83, 3.54, 18.58], [4.77, 1.03, 19.25], [3.83, 7.83, 19.84], [4.75, 5.33, 20.44], [5.67, 2.83, 21.06], [3.87, 0.32, 21.76], [5.64, 7.14, 22.27], [3.84, 4.6, 22.89], [7.02, 9.25, 2.33], [7.92, 2.53, 2.94], [7.07, 4.99, 3.45], [8.87, 7.5, 4.16], [7.05, 0.73, 4.77], [6.13, 3.23, 5.37], [7.98, 5.72, 5.96], [7.04, 8.24, 6.63], [7.98, 1.45, 7.23], [7.06, 3.95, 7.83], [6.15, 6.46, 8.43], [7.94, 8.97, 9.14], [6.18, 2.15, 9.66], [8.01, 4.69, 10.28], [6.95, 7.1, 10.87], [7.94, 0.42, 11.72], [7.19, 2.98, 12.0], [7.64, 7.56, 13.22], [8.35, 5.0, 13.56], [6.47, 2.4, 14.32], [7.51, -0.0, 14.96], [6.6, 6.72, 15.56], [7.45, 4.25, 16.08], [5.66, 1.76, 16.77], [7.49, 8.52, 17.39], [8.4, 6.03, 18.0], [6.55, 3.54, 18.58], [7.49, 1.03, 19.25], [6.56, 7.83, 19.84], [7.48, 5.33, 20.44], [8.4, 2.82, 21.06], [6.6, 0.32, 21.76], [8.37, 7.14, 22.27], [6.56, 4.6, 22.89], [9.75, 9.25, 2.33], [10.66, 2.53, 2.94], [9.8, 4.99, 3.46], [11.6, 7.49, 4.15], [9.78, 0.73, 4.77], [8.86, 3.24, 5.37], [10.7, 5.72, 5.96], [9.77, 8.24, 6.62], [10.71, 1.46, 7.23], [9.8, 3.96, 7.84], [8.88, 6.45, 8.43], [10.67, 8.98, 9.13], [8.92, 2.16, 9.67], [10.75, 4.73, 10.36], [9.62, 7.16, 10.82], [10.69, 0.42, 11.71], [9.91, 2.94, 12.0], [10.39, 7.52, 13.17], [11.01, 4.84, 13.65], [9.19, 2.37, 14.34], [10.24, -0.03, 14.94], [9.33, 6.7, 15.56], [10.16, 4.22, 16.14], [8.38, 1.74, 16.79], [10.21, 8.53, 17.38], [11.13, 6.02, 18.0], [9.28, 3.54, 18.59], [10.22, 1.03, 19.25], [9.29, 7.83, 19.84], [10.21, 5.33, 20.44], [11.13, 2.83, 21.06], [9.33, 0.32, 21.76], [11.1, 7.14, 22.27], [9.29, 4.6, 22.89], [0.9, 6.05, 12.31]]}, "run_times": ["search for forms and paths on the learned potential PET-MAD, 10 runs (128 to 161 atoms): 2 to 582 s each on 8 vCPUs (AMD EPYC, Intel Xeon).", "search for forms and paths on the learned potential PET-MAD (161 atoms): 1,910 s on 16 vCPUs (AMD EPYC).", "r²SCAN relaxations of forms, paths and saddles in the DFT code, 14 runs (160 to 161 atoms): 450 to 2,256 s each on 16 vCPUs (AMD EPYC, Intel Xeon).", "r²SCAN single point, with a search for lower electronic states, in the DFT code, 17 runs (128 to 161 atoms): 36 to 61 s each on one H100.", "PBEsol stresses of the perfect crystal, for its lattice, in the DFT code (1 atoms): 5 s on 16 vCPUs (AMD EPYC).", "PBEsol single point, with a search for lower electronic states, in the DFT code, 9 runs (128 to 161 atoms): 29 to 46 s each on one H100.", "RPBE stresses of the perfect crystal, for its lattice, in the DFT code (1 atoms): 4 s on 16 vCPUs (AMD EPYC).", "RPBE single point, with a search for lower electronic states, in the DFT code, 9 runs (128 to 161 atoms): 18 to 41 s each on one H100.", "r²SCAN relaxations of forms, paths and saddles in the DFT code, 3 runs (128 to 129 atoms): 866 to 1,011 s each on 8 vCPUs (Intel Xeon).", "r²SCAN single point, with a search for lower electronic states, in the DFT code (128 atoms): 387 s on 16 vCPUs (AMD EPYC).", "PBEsol single point, with a search for lower electronic states, in the DFT code (128 atoms): 217 s on 16 vCPUs (AMD EPYC).", "RPBE single point, with a search for lower electronic states, in the DFT code (128 atoms): 160 s on 16 vCPUs (AMD EPYC)."]}